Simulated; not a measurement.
{"formula": "LaRh3Sn2", "space_group": "P6mm", "property": "orbital make-up of the electronic states", "method": {"name": "r²SCAN, with Löwdin's projections of the states", "program": "our DFT code", "known_error": "In our tests on 61 crystals, our DFT code and VASP agreed within 0.05 eV on a centre and 1 point on a share nine times in ten, but another choice of orbitals often changes a share by 10 to 60% of itself, and typically moves a centre by 0.1 eV, or by 0.3 for an early metal's d and 0.7 for a metal's p."}, "notes": ["Our DFT code projects the states on free atoms' orbitals, made orthogonal by Löwdin's method, and our own script averages over energy, so counts and shares are approximate.", "A shell's centre is the mean energy of the middle 80% of its filled states, over all its element's atoms, and its marks are the means around their 10% and 90% points. Its count includes its share of the bonds, so a formally empty shell has one too.", "Energies are from the Fermi level, and states are counted down to −12 eV, or −17 for La 5d, Sn 5s and Sn 5p. A shell may have gaps between its marks, so its centre is a mean and needn't be a level. Weight in a distant band can pull a mark far out, and the centre too.", "Densities of states are of both spins, and are converged to about 5%, except beside narrow peaks and in dips. Those at the Fermi level are averaged over about 0.1 eV, so beside a steep edge they take in its tail.", "The rest of the states lies in shells that aren't named, such as most elements' outer s, or in no orbital, as between the atoms. Most metals' empty p shells aren't projected on, so their neighbours' counts and shares take in part of that weight.", "The d shell of La is wide enough to take in part of the neighbours' states, so its weight in the filled states and at the Fermi level can be too high.", "The f shell of La is empty in the free atom, so its count is mixed in from other states, and its weight in the filled states and at the Fermi level depends much on the projection.", "These states are calculated without spin–orbit coupling, which would split Sn 5p."], "caution": "The crystal's structure or ground state is in some doubt; see the notes after the results.", "structure": {"cell": {"a": 5.789, "c": 4.201}, "sites": [["La", "1a", 0, 0, 0], ["Rh", "3c", 0.5, 0, 0.2147], ["Sn", "2b", "1/3", "2/3", 0.708]], "relaxed_in": "r²SCAN", "starting_structure": "a guess, made by putting other elements into another crystal's structure, and relaxing or resizing it with learned potentials"}, "values": {"filled_shells": {"La 5d": {"electrons_per_atom": 2.0, "centre_eV": -2.81, "lower_mark_eV": -6.3, "upper_mark_eV": -0.8}, "La 4f": {"electrons_per_atom": 0.2, "centre_eV": -2.03, "lower_mark_eV": -3.8, "upper_mark_eV": -0.6}, "Rh 4d": {"electrons_per_atom": 8.4, "centre_eV": -2.48, "lower_mark_eV": -4.3, "upper_mark_eV": -1.1}, "Sn 5s": {"electrons_per_atom": 1.3, "centre_eV": -8.26, "lower_mark_eV": -9.6, "upper_mark_eV": -4.3}, "Sn 5p": {"electrons_per_atom": 2.6, "centre_eV": -3.55, "lower_mark_eV": -5.9, "upper_mark_eV": -0.8}}, "states_at_the_fermi_level_per_eV_per_atom": 0.29, "mean_states_per_eV_per_atom_in_ranges_from_the_fermi_level": {"−1.5 to 0 eV": 0.84, "−0.3 to 0 eV": 0.38, "0 to 0.3 eV": 0.26, "0 to 1.5 eV": 0.45}, "shares_at_the_fermi_level_percent": {"Rh 4d": 51, "Sn 5p": 27, "La 5d": 11, "Sn 5s": 2, "La 4f": 2, "the rest": 7}, "states_at_the_fermi_level_per_eV_per_atom_of_its_element": {"La 5d": 0.2, "La 4f": 0.029, "Rh 4d": 0.3, "Sn 5s": 0.017, "Sn 5p": 0.23}}, "ground_state": {"method": "r²SCAN", "program": "our DFT code", "energy_above_hull_meV_per_atom": 0, "magnetic_order": "none"}, "notes_on_the_results": {"notes": ["Within 1.5 eV of the Fermi level the density of states, per eV and atom and averaged over about 0.1 eV, is highest (2.32) at the lower end of that range. Within 1.5 eV of the Fermi level it is lowest (0.22) at +0.35 eV.", "The remaining notes are on the crystal's structure and ground state.", "The crystal's relaxation moved far from the starting structure."]}, "run_times": {"this_property": ["Our DFT code, r²SCAN single point with density of states (6 atoms, 441 k-points, 2,704-point k-mesh for the density of states): 54 s on 4 vCPUs (AMD EPYC)."]}}